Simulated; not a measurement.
{"reaction": "SiCl(CH3)3 + Si(NH2)4 → Si(CH3)3(NHSi(NH2)3) + HCl", "site": "Si(NH2)4 stands for an amino group. The surface is silicon nitride.", "what": "Exchange. It breaks Si–Cl and H–N, and makes Si–N and H–Cl.", "about": "In area-selective deposition, unwanted growth often starts at a few sites or flaws of the surface that should stay bare. This is one first reaction at such a site, of a precursor, a fragment of one, an inhibitor, a co-reactant or a by-product. The second reactant is a small molecule that stands for one site of a surface, and its other groups only cap the bonds that would go on into the solid. It's free in the gas, so it lacks the solid's stiffness, crowding and neighbouring sites, and a cap that bends round and binds can set a value or a trend. Each molecule is taken as a monomer, though some dimerise, as many of Al's do. The entropies and rates are those of two free molecules, so they don't give a chance of sticking to a surface. The reaction was listed by rule, so the same pair may react faster in another way, and its molecules may never have been made. A complex may be held by a cap, and needn't be the lowest. Formulas show which atoms were joined at the start, and no multiple bonds.", "method": {"program": "PySCF 2.15.1, in Gaussian basis sets with density fitting. Elements beyond Kr have scalar-relativistic core potentials, and lighter ones no relativity.", "search": "The learned potential OrbMol-v2 searched each molecule's shapes, conformers and spins. It sought the path from random guesses with the bonds half made, and by drawing the free molecules together, and followed each saddle down on both sides. Isomers of one complex are taken to interconvert freely.", "structures": "The lowest few forms of each molecule and the lowest path's saddles were relaxed in ωB97X-D3(BJ), in def2-TZVP with def2-SVP on C and H. So were that path's intermediates, and the reactants' complex and the deepest one where the potential binds them by over 34 kJ/mol, in one whole spin. That functional also gave the harmonic vibrations (by finite differences), the dipoles, the Mayer bond orders and the Hirshfeld charges, whose free atoms are spherical, spin-restricted Hartree–Fock ones.", "energies": "Single points on those structures in def2-TZVPD, with no counterpoise correction. ωB97M-V is the main method, and each molecule has the spin that is lowest in it. Open shells are unrestricted, and so is a singlet saddle, pair's complex or molecule with a partly filled d shell, where ωB97X-D3(BJ) finds that lower. Those states were tested for stability only in that functional, from which the others start. The d⁰ molecules of Cr, Ru and Os were tested too, unless a doubt says otherwise, but are taken as open shells only where all four functionals prefer that by 8 kJ/mol or more, since exact exchange favours it. Other singlet molecules are restricted and untested. r²SCAN has no exact exchange, and usually puts barriers too low. Spin–orbit coupling is left out, but for the levels of free O, OH and halogen atoms, which are from separate first-order PBE0 runs in our DFT code.", "CCSD(T)": "On restricted Hartree–Fock orbitals with a frozen core, in def2-TZVPP, plus MP2's change on going to def2-QZVPP. It isn't extrapolated to a complete basis. Transition metals' outer s and p shells, and the d shells of Ga to Br and In to I, are correlated in these valence bases with no counterpoise correction, which overbinds their saddles and complexes (by up to 26 kJ/mol, or 39%, in a few tests in MP2).", "thermal_terms": "Ideal gases at 1 bar, of rigid rotors with unscaled harmonic vibrations, each in one conformer. The entropy of modes under about 100 cm⁻¹ is damped by Grimme's formula. All the methods share these terms.", "rates": "Transition-state theory from the free reactants over each saddle, with Eckart's tunnelling. That is in series with their meeting, as hard spheres 5 Å across, and with the products' parting, by detailed balance with such a meeting (or for a single product, with its falling apart at kT/h). They're forward rates, in the limit of high pressure, with any complex in a steady state. An error of 10 kJ/mol changes one eightfold at 300 °C. The shared entropies' error can be tenfold too, and isn't in the spread."}, "known_errors": ["Against measurements on small molecules, ωB97M-V missed three of our five marks. Its reaction enthalpies are off by 7 kJ/mol on average (8%) in 27 cases with no transition metal, which passed, and by 20 (24%) in 14 with one, which missed. Its 16 rates of abstraction are off threefold on average, which passed. Its 12 other rates are off twentyfold, and their changes between like cases by 106%, which missed. The worst are its only two of transition metals: Ti(NMe2)4 with NH3 is ten million times too slow, for no known reason, and Fe(CO)4 with H2, which changes spin, 20,000 times too fast. Its 20 activation energies are off by 7 kJ/mol (42%), which missed. In that order CCSD(T), which lacks that Ti case, is off by 6%, 16%, elevenfold, eightfold and 21%. Four more cases have no calculated rate. Nearly all the rates are of silanes and germanes, and none is of Mo, W, Ru, Rh or Ir, nor of an exchange between centres, a silylation, an addition to an oxo or a transfer of O.", "In 47 random cases with a rate, most of them small, a separate search from other random starts gave one over ten times higher in 1 (2%), by 300,000 times, and over ten times lower in 2.", "DFT refines only the potential's lowest saddle for a stage, unless that fails. ", "No site's model was checked against a measurement on a surface. So a small difference between two sites may be chance."], "molecules": {"SiCl(CH3)3": {"spin": "singlet", "reacting_bonds": ["Si–Cl 2.08 Å, order 1.09"], "charges_e": ["Si +0.39"], "dipole_D": 2.32, "symmetry_number": 3}, "Si(NH2)4": {"spin": "singlet", "reacting_bonds": ["H–N 1.01 Å, order 0.95"], "dipole_D": 0.01, "symmetry_number": 4}, "Si(CH3)3(NHSi(NH2)3)": {"spin": "singlet", "reacting_bonds": ["Si–N 1.74 Å, order 1.07"], "charges_e": ["Si +0.42"], "dipole_D": 0.67, "symmetry_number": 1}, "HCl": {"spin": "singlet", "reacting_bonds": ["H–Cl 1.28 Å, order 0.99"], "dipole_D": 1.26, "symmetry_number": 1}}, "reaction_enthalpy_at_298_K_kJ_mol": {"ωB97M-V": 41.3, "PW6B95-D3(BJ)": 42.7, "PBE0-D3(BJ)": 43.8, "r²SCAN-D4": 44.7, "CCSD(T)": 38.0, "range": "6.7 kJ/mol, 16% of their mean size", "signs": "agree"}, "of_which_zero_point_kJ_mol": -10.7, "reaction_entropy_at_298_K_J_mol_K": -11.2, "ωB97M-V_reaction_free_energy_at_1_bar_kJ_mol": {"100 °C": 46.2, "200 °C": 48.3, "300 °C": 50.4, "400 °C": 52.6}, "paths": [{"whole_spin": "singlet", "tries": 248, "path": "The lowest found. A lower one may exist.", "stages": [{"saddle_between": "the reactants' complex and an intermediate that of the reacting bonds has only the old H–N and the new Si–N, by descents on the potential, whose saddle is like this one", "imaginary_mode_cm-1": "85i", "enthalpy_over_the_free_reactants_at_298_K_kJ_mol": {"ωB97M-V": 71.3, "PW6B95-D3(BJ)": 70.9, "PBE0-D3(BJ)": 69.7, "r²SCAN-D4": 73.4, "range": "3.7 kJ/mol, 5% of their mean size", "signs": "agree"}, "of_which_zero_point_kJ_mol": 9.0, "entropy_at_298_K_J_mol_K": -176.7, "parting": ["Si–Cl 2.32 Å, order 0.73", "H–N 1.02 Å, order 0.91"], "forming": ["Si–N 2.07 Å, order 0.61", "H–Cl 2.64 Å, order 0.00"], "charge_on_the_first_reactants_atoms_e": -0.24, "structure_Å": "C 0.00 0.00 0.00; H 0.31 0.32 -1.01; H 0.24 -1.07 0.13; H 0.61 0.56 0.73; Si -1.85 0.35 0.24; C -1.85 2.14 -0.40; H -1.45 2.82 0.37; H -2.84 2.52 -0.69; H -1.19 2.21 -1.28; C -2.77 -0.77 -0.95; H -2.82 -1.80 -0.57; H -2.21 -0.80 -1.90; H -3.79 -0.43 -1.17; Cl -1.69 -0.91 2.19; N -1.72 2.18 3.02; H -1.49 2.95 3.63; H -1.01 1.46 3.04; Si -3.36 1.71 2.89; N -4.13 0.64 3.98; H -4.30 0.98 4.92; H -3.79 -0.31 4.00; N -4.23 3.17 2.94; H -5.23 3.20 3.09; H -3.87 4.03 2.57; N -3.55 0.87 1.29; H -4.11 1.45 0.68; H -4.05 0.00 1.44"}, {"saddle_between": "an intermediate that of the reacting bonds has only the old H–N and the new Si–N and the products' complex, by descents on the potential, whose saddle is like this one", "imaginary_mode_cm-1": "321i", "enthalpy_over_the_free_reactants_at_298_K_kJ_mol": {"ωB97M-V": 6.6, "PW6B95-D3(BJ)": 7.2, "PBE0-D3(BJ)": -5.4, "r²SCAN-D4": -6.1, "range": "13.3 kJ/mol, of values near zero", "signs": "differ"}, "of_which_zero_point_kJ_mol": -6.6, "entropy_at_298_K_J_mol_K": -166.1, "parting": ["Si–Cl 3.86 Å, order 0.03", "H–N 1.43 Å, order 0.27"], "forming": ["Si–N 1.78 Å, order 0.93", "H–Cl 1.45 Å, order 0.69"], "charge_on_the_first_reactants_atoms_e": -0.13, "structure_Å": "C 0.00 0.00 0.00; H -0.55 0.83 -0.48; H 0.82 -0.29 -0.68; H -0.68 -0.86 0.09; Si 0.68 0.49 1.67; C 1.79 1.98 1.52; H 2.62 1.76 0.83; H 2.22 2.24 2.50; H 1.25 2.86 1.13; C 1.61 -0.93 2.44; H 0.95 -1.79 2.63; H 2.07 -0.62 3.39; H 2.41 -1.25 1.76; Cl -1.73 -1.51 3.94; N 0.56 1.20 4.98; H 0.89 1.68 5.81; H 0.50 0.21 5.15; Si -0.71 1.92 4.08; N -0.27 3.56 3.89; H 0.68 3.84 3.72; H -0.94 4.24 3.57; N -2.34 1.94 4.58; H -2.62 2.56 5.32; H -2.82 1.06 4.64; N -0.76 0.88 2.65; H -1.23 -0.34 3.24; H -1.55 1.13 2.06"}], "lowest_complexes_found": [{"what": "an intermediate that of the reacting bonds has only the old H–N and the new Si–N", "enthalpy_over_the_free_reactants_at_298_K_kJ_mol": {"ωB97M-V": 9.2, "PW6B95-D3(BJ)": 10.5, "PBE0-D3(BJ)": 0.8, "r²SCAN-D4": 3.4, "range": "9.7 kJ/mol, of values near zero", "signs": "too near zero to tell"}, "entropy_at_298_K_J_mol_K": -160.7, "parting": ["Si–Cl 3.96 Å, order 0.00", "H–N 1.10 Å, order 0.69"], "forming": ["Si–N 1.82 Å, order 0.87", "H–Cl 1.83 Å, order 0.39"], "charge_on_the_first_reactants_atoms_e": -0.26}]}], "rates": {"°C": [100, 200, 300, 400], "log10_rate_constant_cm3_per_molecule_and_s": {"ωB97M-V": [-25.7, -23.6, -22.1, -21.1], "PW6B95-D3(BJ)": [-25.7, -23.5, -22.1, -21.1], "PBE0-D3(BJ)": [-25.5, -23.4, -22.0, -21.0], "r²SCAN-D4": [-26.0, -23.8, -22.3, -21.3], "range": [0.5, 0.4, 0.3, 0.3]}, "ωB97M-V_log10_chance_per_collision": [-16.2, -14.1, -12.7, -11.7], "ωB97M-V_limited_at_300_°C_by": "a saddle", "ωB97M-V_tunnelling_factor_at_the_highest_saddle": [1.0, 1.0, 1.0, 1.0]}, "run_times": ["search over shapes, conformers and spins, with the learned potential OrbMol-v2, 3 runs (2 to 14 atoms): 10 to 44 s each on 4 vCPUs (AMD EPYC).", "ωB97X-D3(BJ) relaxations and vibrations, and single points in four functionals, in PySCF, 2 runs (13 to 14 atoms): 249 to 279 s each on 8 vCPUs (AMD EPYC, Intel Xeon).", "search over shapes, conformers and spins, with the learned potential OrbMol-v2 (25 atoms): 87 s on 16 vCPUs (Intel Xeon).", "ωB97X-D3(BJ) relaxations and vibrations, and single points in four functionals, in PySCF (25 atoms): 1,131 s on 16 vCPUs (AMD EPYC).", "ωB97X-D3(BJ) relaxations and vibrations, and single points in four functionals, in PySCF (2 atoms): 8 s on 4 vCPUs (AMD EPYC).", "search for a reaction's path, with the learned potential OrbMol-v2, 2 runs (27 atoms): 927 to 1,183 s each on 16 vCPUs (AMD EPYC, Intel Xeon).", "ωB97X-D3(BJ) saddle search and vibrations, and single points in four functionals, in PySCF, 2 runs (27 atoms): 2,361 to 2,575 s each on 16 vCPUs (AMD EPYC).", "ωB97X-D3(BJ) relaxation of a complex, its vibrations, and single points in four functionals, in PySCF (27 atoms): 2,162 s on 16 vCPUs (AMD EPYC).", "CCSD(T) in a triple-zeta basis, and MP2 in that and a quadruple-zeta one, in PySCF (14 atoms): 504 s on 16 vCPUs (AMD EPYC).", "CCSD(T) in a triple-zeta basis, and MP2 in that and a quadruple-zeta one, in PySCF (13 atoms): 657 s on 8 vCPUs (AMD EPYC).", "CCSD(T) in a triple-zeta basis, and MP2 in that and a quadruple-zeta one, in PySCF (25 atoms): 8,532 s on 32 vCPUs (AMD EPYC).", "CCSD(T) in a triple-zeta basis, and MP2 in that and a quadruple-zeta one, in PySCF (2 atoms): 4 s on 4 vCPUs (AMD EPYC)."]}